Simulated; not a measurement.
{"formula": "EuGe3I8", "space_group": "P3m1", "property": "magnetic ground state among collinear orders", "method": {"name": "r²SCAN+rVV10", "program": "dft", "known_error": "On compounds whose moments are Eu's in our tests, it told rightly whether a magnet has a net moment or is an antiferromagnet in 40 of 65, gave a net moment to 25 of the 51 antiferromagnets, and gave moments to all 6 that have no magnetic order. Its competing phases and elements may have used any of our builds. Put on one zero, their energies agreed within 0.13 meV per atom in nine of ten, but about one magnetic run in fifty ended in another state."}, "notes": ["The moments are spins alone, and a site's is that within a sphere whose radius is about 0.4 of its atom's shortest bond.", "A label such as I4 counts that element's sites, in the structure's order.", "The values with spin–orbit coupling rest on a further run, with no atom moved and the spins started along c. All the others leave it out.", "r²SCAN can make the volume of a compound of divalent Eu 5% too small.", "r²SCAN puts europium's filled 4f states too high, so the real gap may be much wider than r²SCAN's.", "The ground state's two gaps alone don't show whether spin–orbit coupling has inverted the bands.", "With spin–orbit coupling a gap in r²SCAN+rVV10 is usually too narrow, unless the bands are inverted, so it needn't be nearer the real one than the gap without."], "caution": "Some of these results are doubtful; see the notes after them.", "values": {"magnetic_order": "ferromagnetic", "kind_of_order_is_decided_in_this_method": false, "net_moment_μB_per_formula_unit": 7.0, "magnetisation_T": 0.18, "site_moments_μB": {"Eu": 6.91, "I4": -0.04, "I5": -0.04}, "with_spin_orbit": {"sizes_of_spin_moments_μB": {"Eu": 6.88}, "net_spin_moment_μB_per_formula_unit": 6.98}, "without_it_on_the_same_k_points": {"sizes_of_spin_moments_μB": {"Eu": 6.91}, "net_spin_moment_μB_per_formula_unit": 7.0}, "list_of_orders": [{"order": "spins opposed in none of the Eu–Eu pairs at 4.31 Å, none at 7.46 Å and all at 27.81 Å", "energy_meV_per_magnetic_atom": 0.0}, {"order": "parallel spins", "energy_meV_per_magnetic_atom": 0}, {"order": "spins opposed in 1/3 of the Eu–Eu pairs at 4.31 Å, 2/3 at 7.46 Å and all at 27.81 Å", "energy_meV_per_magnetic_atom": 6.5}, {"order": "spins opposed in 2/3 of the Eu–Eu pairs at 4.31 Å, 2/3 at 7.46 Å and none at 27.81 Å", "energy_meV_per_magnetic_atom": 12.3}]}, "structure": {"cell": {"a": 4.308, "c": 27.806}, "sites": [["Eu", "1a", 0, 0, 0], ["Ge", "1a", 0, 0, 0.2551], ["Ge", "1b", "1/3", "2/3", 0.5], ["Ge", "1b", "1/3", "2/3", 0.7443], ["I", "1a", 0, 0, 0.4385], ["I", "1a", 0, 0, 0.6828], ["I", "1b", "1/3", "2/3", 0.1936], ["I", "1b", "1/3", "2/3", 0.9287], ["I", "1c", "2/3", "1/3", 0.0713], ["I", "1c", "2/3", "1/3", 0.3166], ["I", "1c", "2/3", "1/3", 0.5616], ["I", "1c", "2/3", "1/3", 0.8058]], "relaxed_in": "r²SCAN+rVV10", "starting_structure": "a guess, made by putting other elements into another crystal's structure, and relaxing or resizing it with learned potentials"}, "ground_state": {"method": "r²SCAN+rVV10", "program": "dft", "energy_above_hull_meV_per_atom": 18}, "notes_on_the_results": {"notes": ["By their coarse meshes of k-points, the list's energies can be several meV off.", "The magnetic order is undecided, since the lowest states are too close to rank with confidence. One of them has opposed spins and no net moment, and the values are for another.", "This is the lowest state found from six collinear starts. The list's distances and energies, per Eu, are from rougher runs with fewer k-points, on the structure relaxed from parallel spins. With the full k-points, and relaxed only where that promised a gain, the best other state lies within 0.1 meV per Eu of it. The list leaves out further states, from +12.3 up."]}}